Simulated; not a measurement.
{"material": "Pnma Cr₃C₂(001) on Pmc2₁ AlInN₂(100) [wurtzite (11-20)]", "family": "metals on semiconductors and insulators", "design": {"substrate": "AlInN2", "film": "Cr3C2", "fit": 1}, "method": "One abrupt interface between two stoichiometric slabs in vacuum, at 0 K, with the film strained to the substrate. Indices are on the axes of each space group's standard setting. Each crystal was relaxed beforehand in r²SCAN+rVV10 in VASP. The learned potential PET-MAD ranked its faces and endings, and with D3 chose the arrangement, and but for magnetic metals and some other magnets set the film's thinning and inner displacements and each slab's far face, which DFT holds as they are. r²SCAN+rVV10 in our DFT code (PAW, 480 eV, dipole correction) relaxed up to 6 Å on each side of the interface, and the same atoms of each slab alone, for up to three pairs of endings. The values are those of the pair with the highest work of separation less the cost of its two cuts, which is the potential's less what the bare slabs gain in DFT. Band edges are those of the unstrained bulk crystals in HSE06, plus any spin–orbit shift from r²SCAN in VASP, lined up by the atoms' potentials in each slab's middle, and followed to the interface along any field there.", "check_against_measurements": {"summary": "The barriers were compared with published measurements on 249 pairs, whatever face was measured and with a pair's two barriers related by its measured gap, and were 0.45 eV off for electrons and 0.53 for holes (root mean square), with the largest misses on wide gaps. Their differences between two substrates under one metal beat predicting none, though for electrons only narrowly without the gaps of over 5 eV, but those between two metals on one substrate didn't: they were 0.44 eV off against 0.38, though 70% of those measured at 0.2 eV or more had the right sign. The works were compared with those of 62 pairs, mostly from liquid drops on ceramics or glass and then raised by 28% (the median by which the solid metals' calculated surface energies exceed their liquids' measured surface tensions), and were 0.76 J/m² too high on average, most of all on nitrides, SiC and diamond, and their differences were worse than predicting none (1.04 against 0.54 J/m²). The dipole is unchecked. Where two metals' barriers were calculated to differ by 0.65 eV or more, the measured difference was typically a third of that, so a ranking of metals is the calculation's, and may not hold in real contacts. The 25 electron barriers that were calculated at 0.6 eV or less, with 1.5 eV or more for holes, were 0.5 eV too low on average. About a fifth of the library was added after this comparison: most of its magnets, ordered alloys and semimetals, every crystal of over 24 atoms, and those with Pr, Nd or a noble gas. Eleven electron barriers with those metals, seven of them Cr's, were then 0.77 eV off, or 0.43 without Cr on BN, which was 2.2 eV too low. Three more were stopped unfinished.", "properties": {"electron barrier": {"bar": "missed, with an error in a change of substrate of 0.63 eV, against a bar of 0.40 and 1.31 for predicting no change", "least_change_taken_as_resolved": "0.65 eV"}, "hole barrier": {"bar": "missed, with an error in a change of substrate of 0.80 eV, against a bar of 0.40 and 1.71 for predicting no change", "least_change_taken_as_resolved": "0.8 eV"}}, "failed": {"a barrier's change between two metals on one substrate": "an error of 0.44 eV, against a bar of 0.40 and 0.38 for predicting no change", "work of separation": "an error in a change of 1.04 J/m², against a bar of 0.45 and 0.54 for predicting no change"}}, "known_limit": "Against measurements of liquid metals on crystals with a gap, this method's works of separation did worse than predicting no change. They are those of ideal, clean faces, and can be many times the measured ones, above all on diamond, SiC and nitrides.", "warnings": ["Under this face, AlInN₂'s ordered cell has planes with unlike shares of In and Al, where a random alloy's are alike. So its bare levels and the values belong to this ordering and ending, and needn't be the alloy's.", "Cr₃C₂ is taken to have no magnetic order, and so has no spin here, whether or not r²SCAN would give it a moment.", "AlInN₂ is a small ordered cell, which stands for a crystal whose mixed atoms are usually disordered. Its gap and band edges may differ from a random one's by a few tenths of an eV.", "Nothing tests how far the two crystals would react in time, or whether this interface could be grown. Other faces, endings or oxygen contents can give very different values."], "caution": "Some of these results are doubtful; see the notes after them.", "substrate": {"formula": "AlInN2", "space_group": "Pmc2_1", "lattice_lengths_A": [3.288, 5.762, 5.368], "face": "(100)", "cells_in_the_ending": 1, "outer_planes_before_relaxing": "In₂N₂, Al₂N₂ at 1.6 Å", "on_the_relaxed_bare_face": "each element's outermost atom lies at a depth of 0.0 Å for N, 0.0 Å for In and 1.6 Å for Al", "hse06_gap_eV": 2.51, "r2scan_rvv10_gap_without_spin_orbit_coupling_eV": 1.75, "spin_orbit_coupling_included": true, "bare_ionisation_energy_eV": 5.71, "bare_electron_affinity_eV": 3.2}, "film": {"formula": "Cr3C2", "space_group": "Pnma", "lattice_lengths_A": [5.432, 2.79, 11.383], "face": "(001)", "cells_in_the_ending": 1, "outer_planes_before_relaxing": "Cr, CrC at 0.4 Å, CrC at 1.8 Å, Cr at 2.2 Å", "on_the_relaxed_bare_face": "each element's outermost atom lies at a depth of 0.0 Å for Cr and 0.4 Å for C", "note": "The lattice lengths are the unstrained crystal's, and the bare levels the strained film's.", "bare_work_function_eV": 4.77}, "fit": "2 cells of Cr₃C₂(001) on 1 of AlInN₂(100), with [100] along [001], in 30.9 Å² and 88 atoms; the film is strained by +3.3% and −1.2% in the plane and −0.6% along its normal", "values": {"electron_barrier_eV": 0.4, "hole_barrier_eV": 2.12, "work_of_separation_J_per_m2": 3.01, "shortest_distance_across_A": 1.91, "interface_dipole_eV": 1.17}, "standard_errors": {}, "definitions": {"electron_barrier_eV": "The substrate's conduction edge less the Fermi level.", "hole_barrier_eV": "The Fermi level less the substrate's valence edge.", "work_of_separation_J_per_m2": "The energy to part the interface into two relaxed slabs, with the film still strained.", "shortest_distance_across_A": "The shortest distance between an atom of the substrate and one of the film.", "interface_dipole_eV": "How far joining raises the film's levels against the substrate's, from where a common vacuum level puts them."}, "search": ["the learned potential PET-MAD, with D3's dispersion, relaxed 64 placings of 4 pairs of endings, and has a work of separation of 2.94 J/m² for this one", "AlInN₂ ends, before relaxing and in one cell of its face, in In₂N₂, Al₂N₂ at 1.6 Å", "Cr₃C₂ ends, before relaxing and in one cell of its face, in Cr, CrC at 0.4 Å, CrC at 1.8 Å, Cr at 2.2 Å", "AlInN₂'s indices are on its ordered cell's axes, and its (100) is the (11-20) face of its parent wurtzite"], "other_endings": ["in the same DFT with AlInN₂ ending in Al₂N₂, In₂N₂ at 1.6 Å, which ranks 0.16 J/m² behind: electron barrier 0.42 eV, hole barrier 2.10 eV, dipole +0.08 eV and work of separation 2.84 J/m², with a bare ionisation energy of 6.79 eV for AlInN₂ and Cr–N nearest across (its joined cell's furthest atom, of Cr, moved 0.23 Å)", "in the same DFT with AlInN₂ ending in Al₂N₂, In₂N₂ at 1.6 Å and Cr₃C₂ ending in CrC, CrC at 0.9 Å, Cr at 2.3 Å, CrC at 2.7 Å, which ranks 1.29 J/m² behind: electron barrier −0.16 eV, hole barrier 2.68 eV, dipole +0.17 eV and work of separation 1.69 J/m², with a bare ionisation energy of 6.79 eV for AlInN₂, a bare work function of 4.28 eV for Cr₃C₂ and C–N nearest across (its joined cell's furthest atom, of Al, moved 0.35 Å; less sure, for charge in r²SCAN's own bands and a negative barrier)"], "bonding": "shortest distance across 1.91 Å (Cr–N, the film's atom first); contacts within 1.17 times their covalent radii and 0.7 Å of both atoms' shortest: Cr–N 12.9 per nm² at 1.91–2.02 Å, Cr–In 6.5 per nm² at 2.61–2.70 Å", "structure": {"cell_A": [[5.368, 0.0, 0.0], [0.0, 5.762, 0.0], [0.0, 0.0, 43.2]], "symbols": "Al Al N N In In N N Al Al N N In In N N Al Al N N In In N N Al Al N N In In N N Al Al N N In In N N Al Al N N In In N N C Cr Cr C Cr Cr C C Cr Cr C Cr Cr C Cr Cr C C Cr Cr C Cr Cr C Cr Cr C C Cr Cr C Cr Cr C Cr Cr C C Cr Cr", "substrate_atoms": 48, "positions_from_the_learned_potential_A": [[2.76, 3.59, 7.1], [0.07, 2.18, 7.09], [4.51, 3.67, 6.78], [1.82, 2.1, 6.78], [5.34, 4.79, 8.37], [2.66, 0.98, 8.37], [2.15, 4.67, 8.49], [4.83, 1.09, 8.49], [2.7, 3.79, 10.12], [0.02, 1.97, 10.12], [4.59, 3.68, 10.07], [1.9, 2.08, 10.08], [0.0, 4.75, 11.74], [2.69, 1.01, 11.74], [2.19, 4.67, 11.74], [4.87, 1.09, 11.74], [2.7, 3.81, 13.38], [0.01, 1.96, 13.38], [4.57, 3.65, 13.38], [1.89, 2.11, 13.38], [0.0, 4.75, 15.02], [2.69, 1.01, 15.02], [2.19, 4.67, 15.02], [4.87, 1.09, 15.02], [2.7, 3.81, 16.67], [0.01, 1.96, 16.67], [4.57, 3.65, 16.67], [1.89, 2.11, 16.67], [0.0, 4.75, 18.31], [2.69, 1.01, 18.31], [2.19, 4.67, 18.31], [4.87, 1.09, 18.31], [2.7, 3.81, 19.96], [0.01, 1.96, 19.96], [4.57, 3.65, 19.96], [1.89, 2.11, 19.96], [5.36, 4.79, 21.55], [2.71, 1.0, 21.57], [2.15, 4.68, 21.58], [4.88, 1.12, 21.67], [2.62, 3.8, 23.19], [0.07, 2.05, 23.32], [4.49, 3.64, 23.16], [1.92, 2.08, 23.21], [5.11, 4.86, 24.71], [2.73, 1.01, 24.84], [1.98, 4.67, 24.78], [0.2, 2.09, 25.48], [1.72, 3.42, 36.42], [3.06, 1.98, 36.26], [0.5, 1.98, 35.88], [4.36, 3.42, 35.68], [2.08, 3.42, 34.35], [4.09, 1.98, 34.12], [0.72, 1.98, 33.89], [3.54, 3.42, 32.78], [0.18, 3.42, 32.55], [2.22, 1.98, 32.17], [0.06, 1.98, 31.04], [3.86, 3.44, 30.77], [1.16, 3.41, 30.21], [2.75, 1.98, 29.97], [4.85, 1.96, 28.92], [2.82, 3.48, 28.41], [0.86, 3.46, 28.15], [3.35, 1.98, 27.25], [1.38, 1.96, 26.96], [4.76, 3.26, 26.82], [1.72, 0.54, 36.42], [3.06, 4.86, 36.26], [0.5, 4.86, 35.88], [4.36, 0.54, 35.68], [2.08, 0.54, 34.35], [4.09, 4.86, 34.12], [0.72, 4.86, 33.89], [3.54, 0.54, 32.78], [0.18, 0.54, 32.55], [2.22, 4.86, 32.17], [0.05, 4.86, 31.02], [3.86, 0.51, 30.77], [1.18, 0.55, 30.21], [2.71, 4.86, 29.99], [4.96, 4.9, 28.81], [2.84, 0.47, 28.43], [0.87, 0.5, 28.11], [3.61, 4.85, 27.26], [1.65, 4.8, 26.63], [4.71, 0.71, 26.68]], "relaxed_positions_A": [[2.76, 3.59, 7.1], [0.07, 2.18, 7.09], [4.51, 3.67, 6.78], [1.82, 2.1, 6.78], [5.34, 4.79, 8.37], [2.66, 0.98, 8.37], [2.15, 4.67, 8.49], [4.83, 1.09, 8.49], [2.7, 3.79, 10.12], [0.02, 1.97, 10.12], [4.59, 3.68, 10.07], [1.9, 2.08, 10.08], [0.0, 4.75, 11.74], [2.69, 1.01, 11.74], [2.19, 4.67, 11.74], [4.87, 1.09, 11.74], [2.7, 3.81, 13.38], [0.01, 1.96, 13.38], [4.57, 3.65, 13.38], [1.89, 2.11, 13.38], [0.0, 4.75, 15.02], [2.69, 1.01, 15.02], [2.19, 4.67, 15.02], [4.87, 1.09, 15.02], [2.7, 3.81, 16.67], [0.01, 1.96, 16.67], [4.57, 3.65, 16.67], [1.89, 2.11, 16.67], [0.0, 4.75, 18.31], [2.69, 1.01, 18.31], [2.19, 4.67, 18.31], [4.87, 1.09, 18.31], [2.7, 3.81, 19.96], [0.01, 1.96, 19.96], [4.57, 3.65, 19.96], [1.89, 2.11, 19.96], [5.36, 4.77, 21.58], [2.71, 1.01, 21.59], [2.16, 4.67, 21.58], [4.89, 1.12, 21.65], [2.62, 3.81, 23.22], [0.06, 2.03, 23.37], [4.49, 3.62, 23.19], [1.91, 2.08, 23.22], [5.16, 4.92, 24.69], [2.78, 0.98, 24.81], [1.97, 4.69, 24.8], [0.19, 2.09, 25.49], [1.7, 3.45, 36.43], [3.05, 2.01, 36.27], [0.49, 2.01, 35.89], [4.35, 3.45, 35.68], [2.07, 3.46, 34.36], [4.08, 2.01, 34.12], [0.71, 2.01, 33.89], [3.53, 3.46, 32.79], [0.17, 3.45, 32.56], [2.21, 2.02, 32.18], [0.04, 2.01, 31.06], [3.85, 3.45, 30.77], [1.16, 3.45, 30.22], [2.72, 2.01, 30.0], [4.9, 2.01, 28.88], [2.82, 3.54, 28.44], [0.85, 3.46, 28.13], [3.38, 2.02, 27.36], [1.44, 2.0, 26.93], [4.73, 3.29, 26.78], [1.7, 0.57, 36.43], [3.05, 4.89, 36.27], [0.49, 4.89, 35.89], [4.35, 0.57, 35.68], [2.07, 0.57, 34.36], [4.08, 4.89, 34.12], [0.71, 4.89, 33.89], [3.53, 0.57, 32.79], [0.17, 0.57, 32.56], [2.21, 4.9, 32.18], [0.05, 4.89, 31.03], [3.86, 0.57, 30.77], [1.16, 0.59, 30.22], [2.69, 4.9, 30.01], [4.98, 4.92, 28.79], [2.84, 0.48, 28.47], [0.87, 0.56, 28.11], [3.63, 4.89, 27.26], [1.6, 4.86, 26.73], [4.69, 0.74, 26.71]], "largest_force_eV_per_A": 0.026}, "notes_on_the_results": {"warnings": ["The joined cell has rearranged, moving an atom of N in AlInN₂ by 1.4 Å, and another search could end elsewhere.", "The crystals have begun to react or mix, and the values include that. These atoms have lost at least half of their shortest bonds to their own crystal, and are bonded to the other: 1 N of AlInN₂ (from In to Cr)."]}, "run_times": ["structure search with the learned potential PET-MAD and D3 (88 atoms): 270 s on 16 vCPUs (AMD EPYC).", "r²SCAN+rVV10 potentials and edges of a bulk crystal in our DFT code (8 atoms): 5 s on 16 vCPUs (AMD EPYC).", "HSE06 band edges of a bulk crystal in our DFT code (8 atoms): 9 s on 16 vCPUs (AMD EPYC).", "r²SCAN+rVV10 relaxation of a slab in our DFT code, 7 runs (40 to 88 atoms): 37 to 508 s each on 16 vCPUs (Intel Xeon).", "r²SCAN+rVV10 single point of a slab in our DFT code, 7 runs (40 to 88 atoms): 35 to 227 s each on 16 vCPUs (Intel Xeon)."]}